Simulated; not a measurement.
{"material": "Ia-3 Sc₂O₃(110) on Fm-3m K₂Se(110)", "family": "junctions of semiconductors and insulators", "design": {"substrate": "K2Se", "film": "Sc2O3", "fit": 1}, "method": "One abrupt interface between two stoichiometric slabs in vacuum, at 0 K, with the film strained to the substrate. Indices are on the axes of each space group's standard setting. Each crystal was relaxed beforehand in r²SCAN+rVV10 in VASP. The learned potential PET-MAD ranked its faces and endings, and with D3 chose the arrangement, and but for magnetic metals and some other magnets set the film's thinning and inner displacements and each slab's far face, which DFT holds as they are. r²SCAN+rVV10 in our DFT code (PAW, 480 eV, dipole correction) relaxed up to 6 Å on each side of the interface, and the same atoms of each slab alone, for up to three pairs of endings. The values are those of the pair with the highest work of separation less the cost of its two cuts, which is the potential's less what the bare slabs gain in DFT. Band edges are those of the unstrained bulk crystals in HSE06, plus any spin–orbit shift from r²SCAN in VASP, lined up by the atoms' potentials in each slab's middle, and followed to the interface along any field there.", "check_against_measurements": {"summary": "The valence offsets were compared with published measurements on 103 pairs, whatever face was measured, and the conduction offsets on 40, many of them derived from measured gaps. They were 0.91 and 0.93 eV off (root mean square). Half of the valence offsets were within 0.38 eV, but 19 missed by over 1 eV, and the worst by 3.9 eV. Sorted afterwards, those with a face that is said to be made neutral by a partly filled plane, or with a warning of a field, did no better than predicting no change, and those with a gap of over 6 eV were about 1.2 eV off. The work and the dipole are unchecked. About a fifth of the library was added after this comparison: most of its magnets, ordered alloys and semimetals, every crystal of over 24 atoms, and those with Pr, Nd or a noble gas.", "properties": {"valence offset": {"bar": "missed, with a mean error in a change of 0.92 eV, against a bar of 0.35 and 1.76 for predicting no change", "least_change_taken_as_resolved": "0.95 eV"}, "conduction offset": {"bar": "missed, with a mean error in a change of 0.70 eV, against a bar of 0.35 and 1.42 for predicting no change", "least_change_taken_as_resolved": "0.95 eV"}}}, "known_limit": "Our DFT code often warns that a k-mesh, which is shifted off Γ, lacks the crystal's symmetry. For 107 bulk crystals with that warning, the HSE06 gaps were within 0.1 eV of VASP's. Its effect on the slabs is untested.", "warnings": ["Only those faces of Sc₂O₃ that have small cells were tried, so it may have one of lower energy.", "Nothing tests how far the two crystals would react in time, or whether this interface could be grown. Other faces, endings or oxygen contents can give very different values."], "caution": "Some of these results are doubtful; see the notes after them.", "substrate": {"formula": "K2Se", "space_group": "Fm-3m", "lattice_lengths_A": [7.636, 7.636, 7.636], "face": "(110)", "cells_in_the_ending": 1, "outer_planes_before_relaxing": "K₂Se, K₂Se at 2.7 Å", "on_the_relaxed_bare_face": "each element's outermost atom lies at a depth of 0.0 Å for K and 0.1 Å for Se", "hse06_gap_eV": 2.96, "r2scan_rvv10_gap_without_spin_orbit_coupling_eV": 2.48, "spin_orbit_coupling_included": true, "bare_ionisation_energy_eV": 4.55, "bare_electron_affinity_eV": 1.59}, "film": {"formula": "Sc2O3", "space_group": "Ia-3", "lattice_lengths_A": [9.841, 9.841, 9.841], "face": "(110)", "cells_in_the_ending": 1, "outer_planes_before_relaxing": "ScO₃, Sc₃O₂ at 0.4 Å, O at 0.6 Å, Sc₃O₃ at 2.0 Å", "on_the_relaxed_bare_face": "each element's outermost atom lies at a depth of 0.0 Å for O and 0.4 Å for Sc", "note": "The lattice lengths are the unstrained crystal's, and the bare levels the strained film's.", "hse06_gap_eV": 5.69, "r2scan_rvv10_gap_without_spin_orbit_coupling_eV": 4.42, "spin_orbit_coupling_included": false, "bare_ionisation_energy_eV": 7.01, "bare_electron_affinity_eV": 1.32}, "fit": "2 cells of Sc₂O₃(110) on 3 of K₂Se(110), with [001] along [1-1-2], in 123.7 Å² and 303 atoms; the film is strained by −5.0% and −5.0% in the plane and +4.7% along its normal", "values": {"valence_offset_eV": -1.71, "conduction_offset_eV": 1.02, "work_of_separation_J_per_m2": 0.84, "shortest_distance_across_A": 2.54, "interface_dipole_eV": 0.75, "alignment": "straddling (type I), with the lower conduction edge in K₂Se and the higher valence edge in K₂Se"}, "standard_errors": {}, "definitions": {"valence_offset_eV": "The film's valence edge less the substrate's.", "conduction_offset_eV": "The film's conduction edge less the substrate's.", "work_of_separation_J_per_m2": "The energy to part the interface into two relaxed slabs, with the film still strained.", "shortest_distance_across_A": "The shortest distance between an atom of the substrate and one of the film.", "interface_dipole_eV": "How far joining raises the film's levels against the substrate's, from where a common vacuum level puts them."}, "search": ["the learned potential PET-MAD, with D3's dispersion, relaxed 32 placings of 2 pairs of endings, and has a work of separation of 0.94 J/m² for this one", "K₂Se ends, before relaxing and in one cell of its face, in K₂Se, K₂Se at 2.7 Å", "Sc₂O₃ ends, before relaxing and in one cell of its face, in ScO₃, Sc₃O₂ at 0.4 Å, O at 0.6 Å, Sc₃O₃ at 2.0 Å"], "other_endings": ["in the same DFT with Sc₂O₃ ending in Sc₃O₃, ScO₃ at 0.4 Å, ScO₃ at 1.8 Å, Sc₃O₂ at 2.1 Å, which ranks 0.12 J/m² behind: valence offset −1.79 eV, conduction offset +0.94 eV, dipole +0.11 eV and work of separation 0.72 J/m², with a bare ionisation energy of 6.45 eV for Sc₂O₃ and O–K nearest across (its joined cell's furthest atom, of O, moved 1.13 Å)"], "bonding": "shortest distance across 2.54 Å (O–K, the film's atom first); contacts within 1.17 times their covalent radii and 0.7 Å of both atoms' shortest: O–K 8.9 per nm² at 2.54–3.14 Å, Sc–Se 3.2 per nm² at 2.69–2.91 Å, Sc–K 4.0 per nm² at 3.16–3.39 Å", "structure": {"cell_A": [[5.4, 7.636, 0.0], [-10.799, 7.636, 0.0], [0.0, 0.0, 53.76]], "symbols": "K K Se K K Se K K Se K K Se K K Se K K Se K K Se K K Se K K Se K K Se K K Se K K Se K K Se K K Se K K Se K K Se K K Se K K Se K K Se K K Se K K Se Sc O O O Sc Sc O O O Sc O Sc O O Sc Sc O Sc O O Sc O O O Sc Sc O O O Sc O Sc O O Sc Sc O Sc O O Sc O O O Sc Sc O O O Sc O Sc O O Sc Sc O Sc O O Sc O O O Sc Sc O O O Sc O Sc O O Sc Sc O Sc O O Sc O O O Sc Sc O O O Sc O Sc O O Sc Sc O Sc O O Sc O O O Sc Sc O O O Sc O Sc O O Sc Sc O Sc O O Sc O O O Sc Sc O O O Sc O Sc O O Sc Sc O Sc O O Sc O O O Sc Sc O O O Sc O Sc O O Sc Sc O Sc O O Sc O O O Sc Sc O O O Sc O Sc O O Sc Sc O Sc O O Sc O O O Sc Sc O O O Sc O Sc O O Sc Sc O Sc O O Sc O O O Sc Sc O O O Sc O Sc O O Sc Sc O Sc O O Sc O O O Sc Sc O O O Sc O Sc O O Sc Sc O Sc O O", "substrate_atoms": 63, "positions_from_the_learned_potential_A": [[-2.7, 9.41, 7.42], [-8.1, 5.87, 7.42], [-0.01, 7.63, 7.56], [-5.4, 5.72, 10.14], [-5.4, 9.56, 10.13], [-2.71, 11.45, 10.02], [-2.7, 9.55, 12.78], [-8.1, 5.73, 12.78], [-5.4, 7.64, 12.78], [-5.4, 13.36, 15.48], [-0.0, 9.55, 15.48], [-2.7, 11.45, 15.48], [-2.7, 9.55, 18.18], [-8.1, 5.73, 18.18], [-5.4, 7.64, 18.18], [-5.26, 13.42, 20.79], [-5.27, 9.36, 21.13], [-2.75, 11.37, 20.92], [-0.94, 10.73, 23.96], [-3.94, 12.62, 24.01], [-5.9, 7.03, 23.92], [-8.1, 9.41, 7.42], [2.7, 5.87, 7.42], [-5.41, 7.63, 7.56], [-5.4, 13.35, 10.14], [-0.0, 1.92, 10.13], [2.69, 3.82, 10.02], [-8.1, 9.55, 12.78], [2.7, 5.73, 12.78], [0.0, 0.0, 12.78], [-0.0, 5.73, 15.48], [-5.4, 9.55, 15.48], [2.7, 3.82, 15.48], [-8.1, 9.55, 18.18], [2.7, 5.73, 18.18], [0.0, 0.0, 18.18], [-0.03, 5.62, 20.77], [0.05, 2.05, 20.81], [-7.95, 11.48, 20.79], [-7.93, 9.81, 23.6], [2.83, 5.93, 23.23], [0.06, 0.24, 23.36], [2.7, 9.41, 7.42], [-2.7, 5.87, 7.42], [5.39, 7.63, 7.56], [-0.0, 5.72, 10.14], [-0.0, 9.56, 10.13], [-2.71, 3.82, 10.02], [-2.7, 1.91, 12.78], [-2.7, 5.73, 12.78], [-0.0, 7.64, 12.78], [-5.4, 5.73, 15.48], [-0.0, 1.91, 15.48], [-2.7, 3.82, 15.48], [2.7, 9.55, 18.18], [-2.7, 5.73, 18.18], [0.0, 7.64, 18.18], [-5.59, 5.69, 20.97], [-0.06, 9.54, 20.73], [-2.8, 3.86, 20.87], [-2.64, 1.96, 23.52], [-2.66, 5.81, 23.73], [0.12, 7.59, 23.21], [0.04, 10.2, 46.2], [4.87, 7.6, 46.34], [-0.27, 6.45, 46.2], [-1.95, 10.12, 46.27], [-2.3, 12.14, 46.0], [3.07, 8.19, 45.97], [-1.53, 4.11, 45.9], [-5.6, 4.46, 45.95], [1.98, 9.8, 46.18], [-4.95, 13.63, 45.76], [2.21, 7.09, 44.61], [-2.31, 8.9, 44.71], [-0.2, 9.14, 44.52], [-3.46, 5.02, 44.35], [0.19, 7.06, 44.31], [-2.53, 3.24, 44.42], [-1.57, 1.43, 44.29], [2.7, 5.19, 44.0], [-2.1, 12.64, 44.03], [-1.83, 7.01, 44.0], [2.71, 8.13, 42.75], [-1.6, 4.14, 42.67], [-2.15, 9.65, 42.66], [1.93, 10.03, 42.64], [-0.04, 9.59, 42.48], [-5.38, 13.47, 42.5], [-0.28, 11.59, 42.35], [0.74, 7.65, 42.36], [3.46, 6.32, 42.33], [-2.36, 11.68, 42.21], [-4.6, 14.66, 41.02], [-2.4, 3.06, 40.97], [3.5, 8.66, 40.93], [0.87, 5.43, 40.76], [2.87, 5.13, 40.69], [-2.53, 8.95, 40.69], [-3.22, 4.84, 40.63], [0.05, 7.21, 40.42], [-0.45, 9.24, 40.46], [-3.15, 10.87, 40.36], [-5.4, 13.84, 39.15], [-0.4, 11.59, 39.02], [-3.06, 2.62, 39.0], [3.34, 6.3, 39.0], [3.1, 8.31, 38.87], [-2.36, 12.05, 38.87], [1.12, 7.87, 38.74], [-0.21, 0.61, 38.74], [-0.75, 6.1, 38.72], [0.34, 9.78, 38.59], [-0.5, 3.28, 37.38], [-5.03, 5.06, 37.33], [-5.64, 12.91, 37.28], [-0.77, 8.83, 37.12], [-2.52, 3.22, 37.05], [0.18, 7.04, 37.05], [1.12, 5.25, 36.98], [-0.02, 1.38, 36.77], [3.29, 8.8, 36.81], [0.86, 10.8, 36.72], [-2.69, 11.94, 35.51], [1.1, 7.98, 35.38], [3.26, 5.84, 35.35], [-0.77, 6.22, 35.35], [-5.45, 13.41, 35.23], [0.01, 9.67, 35.23], [5.11, 7.78, 35.1], [-1.99, 3.82, 35.1], [-1.95, 10.13, 35.07], [3.05, 7.88, 34.94], [0.8, 10.85, 33.74], [0.3, 6.88, 33.68], [-1.9, 12.47, 33.64], [-1.83, 1.61, 33.47], [-2.52, 8.95, 33.41], [2.87, 5.13, 33.4], [-0.52, 8.65, 33.34], [-2.65, 3.39, 33.13], [-5.85, 13.06, 33.17], [2.25, 7.05, 33.07], [0.0, 10.02, 31.86], [5.0, 7.77, 31.74], [-0.36, 6.44, 31.71], [-2.06, 10.12, 31.71], [-2.3, 12.13, 31.58], [3.04, 8.23, 31.58], [-1.58, 4.05, 31.45], [-5.61, 4.42, 31.46], [1.95, 9.92, 31.43], [-5.06, 13.6, 31.3], [2.22, 7.06, 30.08], [-2.32, 8.91, 30.08], [-0.24, 9.09, 30.0], [-3.46, 5.02, 29.83], [0.21, 7.03, 29.78], [-2.52, 3.21, 29.79], [-1.59, 1.42, 29.7], [2.66, 5.16, 29.52], [-2.16, 12.61, 29.5], [-1.83, 7.02, 29.46], [2.71, 8.11, 28.18], [-1.66, 4.2, 27.98], [-2.19, 9.64, 28.12], [1.89, 10.02, 28.16], [-0.07, 9.6, 27.93], [-5.26, 13.6, 28.05], [-0.34, 11.62, 27.79], [0.71, 7.59, 27.82], [3.58, 6.28, 27.77], [-2.41, 11.67, 27.54], [-4.52, 14.49, 26.43], [-2.46, 3.03, 26.48], [3.38, 8.66, 26.33], [1.1, 5.45, 25.96], [2.98, 5.04, 26.34], [0.07, 1.19, 25.98], [-3.82, 4.1, 25.46], [-0.01, 7.19, 25.89], [-0.58, 9.14, 26.02], [-3.23, 10.67, 25.74], [-8.06, 10.2, 46.2], [-3.23, 7.6, 46.34], [-8.37, 6.45, 46.2], [0.75, 2.49, 46.27], [0.4, 4.51, 46.0], [-5.03, 8.19, 45.97], [-4.23, 11.75, 45.9], [2.5, 4.46, 45.95], [-6.12, 9.8, 46.18], [-2.25, 6.0, 45.76], [-5.89, 7.09, 44.61], [0.39, 1.27, 44.71], [-8.3, 9.14, 44.52], [-6.16, 12.66, 44.35], [-7.91, 7.06, 44.31], [-5.23, 10.88, 44.42], [-4.27, 9.06, 44.29], [-5.4, 5.19, 44.0], [0.6, 5.01, 44.03], [-4.53, 14.65, 44.0], [-5.38, 8.13, 42.75], [-4.3, 11.77, 42.67], [0.55, 2.01, 42.66], [-6.17, 10.03, 42.64], [-8.14, 9.59, 42.48], [-2.68, 5.84, 42.5], [2.42, 3.95, 42.35], [-7.36, 7.65, 42.36], [-4.64, 6.32, 42.33], [0.34, 4.04, 42.21], [-1.9, 7.03, 41.02], [-5.09, 10.7, 40.97], [-4.6, 8.66, 40.93], [-7.23, 5.43, 40.76], [-5.22, 5.13, 40.69], [0.17, 1.31, 40.69], [-5.92, 12.47, 40.63], [-8.05, 7.21, 40.42], [-8.55, 9.24, 40.46], [-0.45, 3.24, 40.36], [-2.7, 6.2, 39.15], [2.3, 3.95, 39.02], [-5.76, 10.26, 39.0], [-4.76, 6.3, 39.0], [-5.0, 8.31, 38.87], [0.34, 4.41, 38.87], [-6.98, 7.87, 38.74], [-2.91, 8.24, 38.74], [-3.45, 13.74, 38.72], [-7.76, 9.78, 38.59], [-3.2, 10.91, 37.38], [3.07, 5.06, 37.33], [-2.94, 5.28, 37.28], [-8.87, 8.83, 37.12], [-5.22, 10.86, 37.05], [-7.92, 7.04, 37.05], [-6.98, 5.25, 36.98], [-2.72, 9.02, 36.77], [-4.81, 8.8, 36.81], [-7.24, 10.8, 36.72], [0.01, 4.3, 35.51], [-7.0, 7.98, 35.38], [-4.84, 5.84, 35.35], [-3.47, 13.85, 35.35], [-2.75, 5.77, 35.23], [-8.09, 9.67, 35.23], [-2.99, 7.78, 35.1], [-4.69, 11.46, 35.1], [0.75, 2.5, 35.07], [-5.05, 7.88, 34.94], [-7.3, 10.85, 33.74], [-7.79, 6.88, 33.68], [0.8, 4.84, 33.64], [-4.53, 9.25, 33.47], [0.18, 1.31, 33.41], [-5.22, 5.13, 33.4], [-8.62, 8.65, 33.34], [-5.35, 11.02, 33.13], [-3.15, 5.42, 33.17], [-5.85, 7.05, 33.07], [-8.1, 10.02, 31.86], [-3.1, 7.77, 31.74], [-8.46, 6.44, 31.71], [0.64, 2.48, 31.71], [0.4, 4.49, 31.58], [-5.06, 8.23, 31.58], [-4.28, 11.68, 31.45], [2.49, 4.42, 31.46], [-6.15, 9.92, 31.43], [-2.36, 5.96, 31.3], [-5.88, 7.04, 30.11], [0.36, 1.29, 30.05], [-8.34, 9.09, 30.0], [-6.16, 12.66, 29.84], [-7.9, 7.04, 29.82], [-5.25, 10.86, 29.77], [-4.29, 9.08, 29.73], [-5.44, 5.14, 29.48], [0.56, 4.97, 29.5], [-9.91, 7.03, 29.49], [-5.4, 8.12, 28.29], [-4.41, 11.8, 27.94], [0.5, 2.0, 28.02], [-6.24, 10.01, 28.15], [-8.22, 9.55, 27.92], [-2.62, 5.93, 28.04], [2.36, 3.94, 27.84], [-7.38, 7.58, 27.85], [-4.58, 6.28, 27.78], [0.3, 4.01, 27.42], [-1.94, 6.81, 26.31], [-5.16, 10.57, 26.43], [-4.62, 8.63, 26.54], [-7.27, 5.32, 26.1], [-5.25, 5.29, 26.18], [-2.63, 8.84, 26.32], [-6.42, 11.7, 25.33], [-8.0, 7.21, 25.98], [-8.59, 9.16, 25.95], [-0.56, 3.14, 25.77]], "relaxed_positions_A": [[-2.7, 9.41, 7.42], [-8.1, 5.87, 7.42], [-0.01, 7.63, 7.56], [-5.4, 5.72, 10.14], [-5.4, 9.56, 10.13], [-2.71, 11.45, 10.02], [-2.7, 9.55, 12.78], [-8.1, 5.73, 12.78], [-5.4, 7.64, 12.78], [-5.4, 13.36, 15.48], [0.0, 9.55, 15.48], [-2.7, 11.45, 15.48], [-2.7, 9.55, 18.18], [-8.1, 5.73, 18.18], [-5.4, 7.64, 18.18], [-5.25, 13.42, 20.79], [-5.28, 9.39, 21.09], [-2.74, 11.37, 20.98], [-0.97, 10.74, 23.95], [-3.94, 12.62, 24.02], [-5.92, 7.02, 23.97], [-8.1, 9.41, 7.42], [2.7, 5.87, 7.42], [-5.41, 7.63, 7.56], [-5.4, 13.35, 10.14], [-0.0, 1.92, 10.13], [2.69, 3.82, 10.02], [-8.1, 9.55, 12.78], [2.7, 5.73, 12.78], [0.0, 0.0, 12.78], [0.0, 5.73, 15.48], [-5.4, 9.55, 15.48], [2.7, 3.82, 15.48], [-8.1, 9.55, 18.18], [2.7, 5.73, 18.18], [0.0, 0.0, 18.18], [-0.02, 5.63, 20.77], [0.05, 2.05, 20.78], [-7.95, 11.48, 20.82], [-7.92, 9.79, 23.6], [2.84, 5.91, 23.25], [0.08, 0.25, 23.37], [2.7, 9.41, 7.42], [-2.7, 5.87, 7.42], [5.39, 7.63, 7.56], [-0.0, 5.72, 10.14], [-0.0, 9.56, 10.13], [-2.71, 3.82, 10.02], [-2.7, 1.91, 12.78], [-2.7, 5.73, 12.78], [0.0, 7.64, 12.78], [-5.4, 5.73, 15.48], [0.0, 1.91, 15.48], [-2.7, 3.82, 15.48], [2.7, 9.55, 18.18], [-2.7, 5.73, 18.18], [0.0, 7.64, 18.18], [-5.58, 5.71, 20.98], [-0.05, 9.54, 20.72], [-2.79, 3.87, 20.89], [-2.64, 1.97, 23.51], [-2.65, 5.8, 23.74], [0.15, 7.6, 23.24], [0.04, 10.2, 46.23], [4.87, 7.6, 46.36], [-0.28, 6.45, 46.22], [-1.95, 10.12, 46.29], [-2.31, 12.14, 46.02], [3.06, 8.19, 45.99], [-1.54, 4.11, 45.92], [-5.61, 4.46, 45.97], [1.98, 9.8, 46.2], [-4.95, 13.63, 45.79], [2.2, 7.09, 44.63], [-2.32, 8.9, 44.73], [-0.2, 9.14, 44.54], [-3.46, 5.02, 44.37], [0.19, 7.06, 44.34], [-2.53, 3.24, 44.44], [-1.58, 1.43, 44.32], [2.69, 5.19, 44.02], [-2.1, 12.64, 44.06], [-1.83, 7.01, 44.02], [2.71, 8.13, 42.77], [-1.61, 4.14, 42.69], [-2.15, 9.65, 42.68], [1.92, 10.03, 42.67], [-0.05, 9.59, 42.5], [-5.38, 13.47, 42.52], [-0.29, 11.59, 42.38], [0.73, 7.65, 42.38], [3.45, 6.32, 42.36], [-2.37, 11.67, 42.23], [-4.61, 14.66, 41.05], [-2.4, 3.06, 40.99], [3.49, 8.66, 40.95], [0.87, 5.43, 40.78], [2.87, 5.13, 40.72], [-2.53, 8.95, 40.71], [-3.23, 4.83, 40.65], [0.04, 7.2, 40.44], [-0.45, 9.24, 40.48], [-3.15, 10.87, 40.38], [-5.4, 13.84, 39.17], [-0.4, 11.58, 39.05], [-3.07, 2.62, 39.02], [3.33, 6.3, 39.02], [3.09, 8.31, 38.89], [-2.37, 12.04, 38.89], [1.12, 7.86, 38.77], [-0.22, 0.6, 38.77], [-0.75, 6.1, 38.74], [0.34, 9.78, 38.61], [-0.51, 3.28, 37.4], [-5.03, 5.06, 37.35], [-5.65, 12.91, 37.3], [-0.78, 8.83, 37.14], [-2.53, 3.22, 37.07], [0.17, 7.04, 37.07], [1.12, 5.25, 37.01], [-0.03, 1.38, 36.79], [3.29, 8.8, 36.84], [0.85, 10.8, 36.74], [-2.7, 11.94, 35.53], [1.09, 7.98, 35.4], [3.26, 5.84, 35.38], [-0.78, 6.21, 35.38], [-5.45, 13.41, 35.25], [0.01, 9.67, 35.25], [5.11, 7.78, 35.12], [-1.99, 3.82, 35.12], [-1.96, 10.13, 35.09], [3.04, 7.88, 34.97], [0.79, 10.84, 33.76], [0.3, 6.88, 33.7], [-1.91, 12.47, 33.66], [-1.83, 1.61, 33.49], [-2.53, 8.95, 33.43], [2.87, 5.13, 33.43], [-0.53, 8.65, 33.36], [-2.66, 3.39, 33.15], [-5.85, 13.06, 33.19], [2.25, 7.05, 33.1], [-0.0, 10.02, 31.89], [4.99, 7.77, 31.76], [-0.37, 6.44, 31.73], [-2.07, 10.12, 31.73], [-2.31, 12.12, 31.6], [3.03, 8.23, 31.6], [-1.58, 4.05, 31.48], [-5.62, 4.42, 31.48], [1.95, 9.92, 31.45], [-5.06, 13.6, 31.32], [2.21, 7.07, 30.1], [-2.33, 8.9, 30.09], [-0.24, 9.09, 30.03], [-3.47, 5.01, 29.85], [0.2, 7.03, 29.79], [-2.53, 3.21, 29.79], [-1.59, 1.42, 29.72], [2.65, 5.16, 29.53], [-2.17, 12.6, 29.53], [-1.84, 7.0, 29.48], [2.71, 8.11, 28.2], [-1.66, 4.2, 28.01], [-2.18, 9.63, 28.13], [1.89, 10.02, 28.18], [-0.07, 9.59, 27.93], [-5.27, 13.6, 28.05], [-0.34, 11.61, 27.8], [0.71, 7.6, 27.84], [3.56, 6.27, 27.8], [-2.41, 11.66, 27.56], [-4.54, 14.5, 26.45], [-2.45, 3.02, 26.49], [3.39, 8.65, 26.36], [1.07, 5.45, 26.01], [2.95, 5.04, 26.36], [0.07, 1.19, 25.97], [-3.8, 4.12, 25.51], [-0.01, 7.2, 25.89], [-0.58, 9.16, 26.03], [-3.22, 10.69, 25.76], [-8.06, 10.2, 46.23], [-3.23, 7.6, 46.36], [-8.38, 6.45, 46.22], [0.75, 2.49, 46.29], [0.39, 4.5, 46.02], [-5.04, 8.19, 45.99], [-4.24, 11.75, 45.92], [2.49, 4.46, 45.97], [-6.12, 9.8, 46.2], [-2.25, 6.0, 45.79], [-5.9, 7.09, 44.63], [0.38, 1.27, 44.73], [-8.3, 9.14, 44.54], [-6.16, 12.66, 44.37], [-7.91, 7.06, 44.34], [-5.23, 10.88, 44.44], [-4.28, 9.06, 44.32], [-5.4, 5.19, 44.02], [0.6, 5.0, 44.06], [-4.53, 14.64, 44.02], [-5.39, 8.13, 42.77], [-4.31, 11.77, 42.69], [0.55, 2.01, 42.68], [-6.18, 10.03, 42.67], [-8.15, 9.59, 42.5], [-2.68, 5.84, 42.52], [2.41, 3.95, 42.38], [-7.37, 7.65, 42.38], [-4.65, 6.32, 42.36], [0.33, 4.04, 42.23], [-1.91, 7.03, 41.05], [-5.1, 10.69, 40.99], [-4.61, 8.66, 40.95], [-7.23, 5.43, 40.78], [-5.23, 5.13, 40.72], [0.17, 1.31, 40.71], [-5.93, 12.47, 40.65], [-8.06, 7.2, 40.44], [-8.55, 9.24, 40.48], [-0.45, 3.24, 40.38], [-2.7, 6.2, 39.17], [2.3, 3.95, 39.05], [-5.77, 10.26, 39.02], [-4.77, 6.3, 39.02], [-5.01, 8.31, 38.89], [0.33, 4.41, 38.89], [-6.98, 7.86, 38.77], [-2.92, 8.24, 38.77], [-3.45, 13.74, 38.74], [-7.76, 9.78, 38.61], [-3.21, 10.91, 37.4], [3.07, 5.06, 37.35], [-2.95, 5.28, 37.3], [-8.88, 8.83, 37.14], [-5.23, 10.86, 37.07], [-7.93, 7.04, 37.07], [-6.98, 5.25, 37.01], [-2.73, 9.01, 36.79], [-4.81, 8.8, 36.84], [-7.25, 10.8, 36.74], [0.0, 4.3, 35.53], [-7.01, 7.98, 35.4], [-4.84, 5.84, 35.38], [-3.48, 13.85, 35.38], [-2.75, 5.77, 35.25], [-8.09, 9.67, 35.25], [-2.99, 7.78, 35.12], [-4.69, 11.46, 35.12], [0.74, 2.5, 35.09], [-5.06, 7.88, 34.97], [-7.31, 10.84, 33.76], [-7.8, 6.88, 33.7], [0.79, 4.84, 33.66], [-4.53, 9.25, 33.49], [0.17, 1.31, 33.43], [-5.23, 5.13, 33.43], [-8.63, 8.65, 33.36], [-5.36, 11.02, 33.15], [-3.15, 5.42, 33.19], [-5.85, 7.05, 33.1], [-8.1, 10.02, 31.89], [-3.1, 7.77, 31.76], [-8.47, 6.44, 31.73], [0.63, 2.48, 31.73], [0.39, 4.49, 31.6], [-5.07, 8.23, 31.6], [-4.28, 11.68, 31.48], [2.48, 4.42, 31.48], [-6.15, 9.92, 31.45], [-2.36, 5.96, 31.32], [-5.89, 7.05, 30.14], [0.36, 1.29, 30.05], [-8.34, 9.09, 30.03], [-6.17, 12.66, 29.87], [-7.9, 7.04, 29.83], [-5.25, 10.86, 29.78], [-4.29, 9.08, 29.76], [-5.45, 5.14, 29.49], [0.55, 4.97, 29.53], [-9.92, 7.01, 29.51], [-5.41, 8.12, 28.3], [-4.41, 11.8, 27.97], [0.5, 1.99, 28.05], [-6.25, 10.01, 28.17], [-8.22, 9.54, 27.92], [-2.63, 5.93, 28.05], [2.36, 3.93, 27.86], [-7.38, 7.58, 27.87], [-4.6, 6.27, 27.8], [0.29, 4.01, 27.45], [-1.94, 6.82, 26.34], [-5.15, 10.57, 26.44], [-4.6, 8.64, 26.58], [-7.29, 5.33, 26.15], [-5.27, 5.28, 26.18], [-2.63, 8.85, 26.31], [-6.42, 11.72, 25.38], [-8.01, 7.21, 25.98], [-8.59, 9.16, 25.96], [-0.55, 3.13, 25.79]], "largest_force_eV_per_A": 0.052}, "notes_on_the_results": {"warnings": ["In the slab of Sc₂O₃, the elements' potentials have shifted from the bulk's by amounts that differ by 0.45 eV, and their mean places its edges.", "The joined cell has rearranged, moving an atom of K in K₂Se by 2.1 Å, and another search could end elsewhere."]}, "run_times": ["structure search with the learned potential PET-MAD and D3 (303 atoms): 928 s on 16 vCPUs (AMD EPYC).", "r²SCAN+rVV10 potentials and edges of a bulk crystal in our DFT code, 2 runs (3 to 40 atoms): 5 to 10 s each on 16 vCPUs (AMD EPYC, Intel Xeon).", "HSE06 band edges of a bulk crystal in our DFT code (3 atoms): 11 s on 16 vCPUs (AMD EPYC).", "HSE06 band edges of a bulk crystal in our DFT code (40 atoms): 41 s on 60 vCPUs (AMD EPYC).", "r²SCAN+rVV10 relaxation of a slab in our DFT code, 5 runs (63 to 303 atoms): 71 to 1,610 s each on 16 vCPUs (Intel Xeon).", "r²SCAN+rVV10 single point of a slab in our DFT code, 5 runs (63 to 303 atoms): 46 to 323 s each on 16 vCPUs (AMD EPYC, Intel Xeon)."]}